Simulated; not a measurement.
{"formula": "CsHfPS5", "space_group": "P-1", "property": "orbital make-up of the electronic states", "method": {"name": "r²SCAN+rVV10, with Löwdin's projections of the states", "program": "our DFT code", "known_error": "In our tests on 61 crystals, our DFT code and VASP agreed within 0.05 eV on a centre and 1 point on a share nine times in ten, but another choice of orbitals often changes a share by 10 to 60% of itself, and typically moves a centre by 0.1 eV, or by 0.3 for an early metal's d and 0.7 for a metal's p."}, "notes": ["Our DFT code projects the states on free atoms' orbitals, made orthogonal by Löwdin's method, and our own script averages over energy, so counts and shares are approximate.", "A shell's centre is the mean energy of the middle 80% of its filled states, over all its element's atoms, and its marks are the means around their 10% and 90% points. Its count includes its share of the bonds, so a formally empty shell has one too.", "Energies are from the valence-band top, and states are counted down to −17 eV. A shell may have gaps between its marks, so its centre is a mean and needn't be a level. Weight in a distant band can pull a mark far out, and the centre too.", "The shares of the highest filled and the lowest empty state are means over any states that are degenerate with them. Those within 0.3 eV can differ, since a flatter band nearby can outweigh that state.", "The rest of the states lies in shells that aren't named, such as most elements' outer s, or in no orbital, as between the atoms. Most metals' empty p shells aren't projected on, so their neighbours' counts and shares take in part of that weight.", "The empty d shell of Cs isn't projected on, so the other atoms' shares take in part of that weight.", "These states are calculated without spin–orbit coupling, which would split Cs 5p and Hf 5d.", "The remaining notes are on the crystal's structure and ground state.", "The gap in r²SCAN+rVV10 is typically 20 to 30% too narrow, by our tests."], "caution": "The crystal's structure or ground state is in some doubt; see the notes after the results.", "values": {"filled_shells": {"Cs 5p": {"electrons_per_atom": 6.0, "centre_eV": -7.24, "lower_mark_eV": -7.6, "upper_mark_eV": -6.9}, "Hf 5d": {"electrons_per_atom": 2.6, "centre_eV": null, "lower_mark_eV": null, "upper_mark_eV": -1.1}, "P 3p": {"electrons_per_atom": 2.8, "centre_eV": null, "lower_mark_eV": null, "upper_mark_eV": -3.9}, "S 3p": {"electrons_per_atom": 4.6, "centre_eV": -2.04, "lower_mark_eV": -5.2, "upper_mark_eV": -0.4}}, "shares_within_0.3_eV_of_the_valence_band_top_percent": {"S 3p": 96, "Hf 5d": 2, "the rest": 2}, "shares_within_0.3_eV_of_the_conduction_band_bottom_percent": {"Hf 5d": 74, "S 3p": 15, "the rest": 10}, "shares_of_the_highest_filled_state_percent": {"S 3p": 98, "the rest": 2}, "shares_of_the_lowest_empty_state_percent": {"Hf 5d": 74, "S 3p": 14, "P 3p": 1, "the rest": 11}}, "structure": {"cell": {"a": 6.652, "b": 7.446, "c": 9.2, "alpha": 104.35, "beta": 98.03, "gamma": 91.83}, "sites": [["Cs", "2i", 0.238, 0.1717, 0.4891], ["Hf", "2i", -0.0013, 0.2265, 0.0014], ["P", "2i", 0.218, 0.5903, 0.2697], ["S", "2i", 0.0921, 0.4484, 0.8251], ["S", "2i", 0.1617, 0.9647, 0.8624], ["S", "2i", 0.2581, 0.6652, 0.4937], ["S", "2i", 0.3335, 0.3423, 0.1752], ["S", "2i", 0.3358, 0.7871, 0.1755]], "relaxed_in": "r²SCAN+rVV10", "starting_structure": "a guess, made by putting other elements into another crystal's structure, and relaxing or resizing it with learned potentials"}, "ground_state": {"method": "r²SCAN+rVV10", "program": "our DFT code", "energy_above_hull_meV_per_atom": 0, "magnetic_order": "none"}, "notes_on_the_results": {"notes": ["Part of Hf 5d lies far down, among the s bands, which pull its lower mark down to −11.1 eV, and can pull its centre too, which comes out at −3.24 eV, so neither is given as a value.", "Part of P 3p lies far down, among the s bands, which pull its lower mark down to −12.7 eV, and can pull its centre too, which comes out at −7.46 eV, so neither is given as a value.", "The highest energy at which Cs 5p holds most of the states is −6.91 eV, and the next band begins 1.90 eV above that.", "The remaining notes are on the crystal's structure and ground state.", "The crystal's relaxation moved far from the starting structure."]}, "run_times": {"this_property": ["Our DFT code, r²SCAN+rVV10 single point with density of states (16 atoms, 48 k-points, 504-point k-mesh for the density of states): 96 s on 16 vCPUs (Intel Xeon)."]}}